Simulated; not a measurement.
{"material": "amorphous Si₇₈Y₂₂ oxynitride with 38% N", "family": "silicate, aluminate and oxynitride glasses", "design": {"Al": 0, "Mg": 0, "Sr": 0, "La": 0, "Y": 22, "Sc": 0, "Ta": 0, "Ti": 0, "nitrogen": 38}, "nominal_atomic_percent": {"Si": 30.14, "Y": 8.5, "O": 38.05, "N": 23.32}, "method": "One small cell of this glass, which a learned potential quenched from the melt. r²SCAN in the DFT code relaxed the atoms without spin, in a cell whose volume the potential had set, and HSE06 was run on the result. A gap lies between a cell's highest filled and lowest empty levels at Γ, so tail and defect states count. The formation energy is from the elements' crystals and O₂ and N₂ molecules, with no correction. The quench is many orders of magnitude faster than any real melt's, and the glass has no hydrogen or pores, so a deposited film may be denser or lighter. This composition may crystallise, unmix or lose nitrogen when it is really melted.", "check_against_measurements": "None of these values has been checked against measurements.", "atoms_in_the_cell": {"N": 19, "O": 30, "Si": 24, "Y": 7}, "shows_crystalline_order": false, "formation_energy_ev_per_atom": -2.297, "r2scan_gap_ev": 3.204, "hse06_gap_ev": 4.135, "relaxation": {"converged": true, "steps": 9, "energy_change_ev": -0.158, "largest_force_left_ev_per_angstrom": 0.042}, "structure_from_the_learned_potential": {"cubic_cell_side_angstrom": 10.094, "positions_angstrom": {"N": [[8.733, 9.403, 4.537], [6.999, 7.471, 3.209], [0.093, 3.216, 7.545], [2.766, 9.302, 4.968], [0.313, 0.79, 2.907], [4.109, 7.145, 3.003], [4.16, 1.267, 5.916], [1.186, 7.788, 7.31], [7.996, 2.054, 1.887], [4.442, 3.518, 7.332], [0.088, 5.604, 9.205], [0.98, 0.947, 5.784], [5.815, 5.247, 1.934], [5.016, 4.937, 4.653], [7.947, 0.601, 9.659], [8.93, 2.186, 4.458], [2.691, 6.84, 5.026], [8.699, 0.758, 6.962], [6.481, 3.168, 10.015]], "O": [[1.735, 3.758, 10.039], [7.714, 4.857, 3.75], [0.92, 0.814, 8.477], [6.079, 2.813, 3.532], [5.192, 5.798, 7.249], [8.359, 6.297, 7.415], [6.543, 0.263, 3.45], [5.133, 1.393, 1.554], [0.524, 3.439, 2.583], [7.233, 5.823, 9.712], [2.021, 7.241, 9.905], [0.299, 9.41, 0.577], [6.175, 1.351, 7.617], [9.05, 6.6, 4.913], [2.577, 5.499, 7.991], [6.982, 8.947, 7.653], [8.154, 9.222, 1.746], [8.696, 7.961, 9.466], [3.734, 8.304, 7.519], [5.545, 7.748, 0.702], [2.683, 4.769, 3.132], [1.006, 4.212, 5.062], [9.27, 3.142, 10.056], [9.45, 6.301, 2.261], [2.562, 2.176, 3.97], [4.645, 5.121, 9.675], [1.746, 8.475, 2.588], [6.91, 3.743, 6.115], [3.781, 1.191, 8.757], [2.44, 0.467, 1.063]], "Si": [[4.541, 1.774, 7.431], [3.664, 5.824, 4.068], [1.694, 3.56, 3.812], [0.152, 1.52, 7.249], [8.779, 9.349, 0.29], [7.886, 2.3, 0.192], [4.052, 4.913, 8.17], [1.204, 9.894, 1.888], [5.479, 4.444, 6.25], [2.868, 8.123, 3.759], [1.452, 6.579, 8.516], [7.465, 0.379, 8.037], [0.35, 3.774, 9.11], [8.622, 6.353, 9.002], [2.621, 8.048, 6.291], [2.674, 0.967, 5.205], [6.155, 4.456, 3.418], [7.646, 9.084, 3.27], [9.821, 0.669, 4.581], [5.619, 7.034, 2.144], [8.37, 6.378, 3.455], [9.427, 2.251, 2.824], [6.155, 4.724, 0.3], [6.42, 1.602, 2.439]], "Y": [[1.177, 5.72, 1.364], [5.601, 7.598, 8.641], [2.256, 9.472, 9.091], [9.055, 8.217, 6.456], [6.953, 1.536, 5.416], [9.12, 4.46, 5.859], [3.546, 2.277, 0.505]]}}, "structure_relaxed_by_dft": {"cubic_cell_side_angstrom": 10.094, "positions_angstrom": {"N": [[8.716, 9.404, 4.543], [7.001, 7.475, 3.193], [0.105, 3.191, 7.557], [2.738, 9.287, 4.986], [0.296, 0.779, 2.941], [4.113, 7.133, 2.986], [4.086, 1.252, 5.97], [1.197, 7.792, 7.318], [8.001, 2.054, 1.875], [4.469, 3.519, 7.359], [0.093, 5.593, 9.19], [0.945, 0.932, 5.789], [5.847, 5.248, 1.916], [5.034, 4.927, 4.633], [7.986, 0.625, 9.636], [8.92, 2.21, 4.461], [2.731, 6.825, 5.028], [8.65, 0.808, 6.922], [6.537, 3.194, 9.944]], "O": [[1.757, 3.744, 10.034], [7.734, 4.857, 3.732], [0.842, 0.737, 8.47], [6.078, 2.804, 3.511], [5.179, 5.812, 7.212], [8.348, 6.346, 7.424], [6.538, 0.27, 3.451], [5.183, 1.376, 1.506], [0.518, 3.428, 2.589], [7.239, 5.858, 9.705], [2.003, 7.226, 9.917], [0.29, 9.413, 0.609], [6.135, 1.334, 7.618], [9.078, 6.596, 4.902], [2.598, 5.515, 7.988], [7.005, 8.966, 7.67], [8.126, 9.256, 1.742], [8.712, 7.973, 9.481], [3.742, 8.303, 7.525], [5.542, 7.772, 0.683], [2.694, 4.74, 3.111], [1.045, 4.221, 5.065], [9.313, 3.147, 10.088], [9.447, 6.302, 2.245], [2.532, 2.147, 3.969], [4.671, 5.161, 9.668], [1.751, 8.474, 2.615], [6.905, 3.741, 6.114], [3.742, 1.225, 8.799], [2.419, 0.455, 1.096]], "Si": [[4.508, 1.776, 7.458], [3.674, 5.806, 4.05], [1.687, 3.54, 3.814], [0.128, 1.501, 7.246], [8.774, 9.362, 0.298], [7.916, 2.313, 0.185], [4.071, 4.923, 8.173], [1.181, 9.879, 1.922], [5.47, 4.44, 6.245], [2.875, 8.11, 3.78], [1.459, 6.579, 8.519], [7.455, 0.414, 8.032], [0.367, 3.771, 9.103], [8.632, 6.374, 9.007], [2.632, 8.029, 6.299], [2.63, 0.956, 5.222], [6.183, 4.442, 3.404], [7.645, 9.092, 3.274], [9.785, 0.681, 4.602], [5.624, 7.032, 2.117], [8.378, 6.384, 3.456], [9.419, 2.243, 2.825], [6.181, 4.727, 0.27], [6.432, 1.59, 2.429]], "Y": [[1.161, 5.704, 1.345], [5.626, 7.608, 8.618], [2.23, 9.478, 9.097], [9.067, 8.239, 6.454], [6.941, 1.542, 5.417], [9.158, 4.424, 5.849], [3.503, 2.247, 0.576]]}}, "run_times": ["a learned potential's quench at 7 K/ps in LAMMPS, 4 melts to a run, 4 runs (396 to 404 atoms): 3,848 to 6,528 s each on 4 vCPUs (AMD EPYC, Intel Xeon).", "a learned potential's quench of 6 small cells in LAMMPS (80 atoms): 378 s on 4 vCPUs (AMD EPYC).", "r²SCAN relaxation, 6 runs (78 to 83 atoms): 38 to 78 s each on 16 vCPUs (AMD EPYC, Intel Xeon).", "r²SCAN single point, 6 runs (78 to 83 atoms): 4 to 12 s each on 16 vCPUs (AMD EPYC, Intel Xeon).", "HSE06 single point, 6 runs (78 to 83 atoms): 10 to 25 s each on 16 vCPUs (AMD EPYC)."]}